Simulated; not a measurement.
{"material": "I4/m Ba₂CaWO₆(001) on I4mm Pb₂ZrTiO₆(110) [perovskite (100)]", "family": "junctions of semiconductors and insulators", "design": {"substrate": "Pb2ZrTiO6", "film": "Ba2CaWO6", "fit": 1}, "method": "One abrupt interface between two stoichiometric slabs in vacuum, at 0 K, with the film strained to the substrate. Indices are on the axes of each space group's standard setting. Each crystal was relaxed beforehand in r²SCAN+rVV10 in VASP. The learned potential PET-MAD ranked its faces and endings, and with D3 chose the arrangement, and but for magnetic metals and some other magnets set the film's thinning and inner displacements and each slab's far face, which DFT holds as they are. r²SCAN+rVV10 in our DFT code (PAW, 480 eV, dipole correction) relaxed up to 6 Å on each side of the interface, and the same atoms of each slab alone, for up to three pairs of endings. The values are those of the pair with the highest work of separation less the cost of its two cuts, which is the potential's less what the bare slabs gain in DFT. Band edges are those of the unstrained bulk crystals in HSE06, plus any spin–orbit shift, lined up by the atoms' potentials in each slab's middle, and followed to the interface along any field there. The spin–orbit shifts of Pb₂ZrTiO₆ are HSE06's own, on that build. They're how far the whole zone's edges move, against the mean potential, when the coupling is turned on. The spin–orbit shifts of Ba₂CaWO₆ are from r²SCAN in VASP.", "check_against_measurements": {"summary": "The valence offsets were compared with published measurements on 103 pairs, whatever face was measured, and the conduction offsets on 40, many of them derived from measured gaps. They were 0.91 and 0.93 eV off (root mean square). Half of the valence offsets were within 0.38 eV, but 19 missed by over 1 eV, and the worst by 3.9 eV. Sorted afterwards, those with a face that is said to be made neutral by a partly filled plane, or with a warning of a field, did no better than predicting no change, and those with a gap of over 6 eV were about 1.2 eV off. The work and the dipole are unchecked. About a fifth of the library was added after this comparison: most of its magnets, ordered alloys and semimetals, every crystal of over 24 atoms, and those with Pr, Nd or a noble gas.", "properties": {"valence offset": {"bar": "missed, with a mean error in a change of 0.92 eV, against a bar of 0.35 and 1.76 for predicting no change", "least_change_taken_as_resolved": "0.95 eV"}, "conduction offset": {"bar": "missed, with a mean error in a change of 0.70 eV, against a bar of 0.35 and 1.42 for predicting no change", "least_change_taken_as_resolved": "0.95 eV"}}}, "known_limit": "Our DFT code often warns that a k-mesh, which is shifted off Γ, lacks the crystal's symmetry. For 107 bulk crystals with that warning, the HSE06 gaps were within 0.1 eV of VASP's. Its effect on the slabs is untested.", "warnings": ["Pb₂ZrTiO₆ is a small ordered cell, which stands for a crystal whose mixed atoms are usually disordered. Its gap and band edges may differ from a random one's by a few tenths of an eV.", "Nothing tests how far the two crystals would react in time, or whether this interface could be grown. Other faces, endings or oxygen contents can give very different values."], "caution": "Some of these results are doubtful; see the notes after them.", "substrate": {"formula": "Pb2ZrTiO6", "space_group": "I4mm", "lattice_lengths_A": [5.683, 5.683, 8.287], "face": "(110)", "cells_in_the_ending": 1, "outer_planes_before_relaxing": "ZrTiO₄, Pb₂O₂ at 2.0 Å", "on_the_relaxed_bare_face": "each element's outermost atom lies at a depth of 0.0 Å for O, 0.1 Å for Zr, 0.2 Å for Ti and 1.7 Å for Pb", "hse06_gap_eV": 3.11, "r2scan_rvv10_gap_without_spin_orbit_coupling_eV": 2.58, "spin_orbit_coupling_included": true, "bare_ionisation_energy_eV": 5.82, "bare_electron_affinity_eV": 2.71}, "film": {"formula": "Ba2CaWO6", "space_group": "I4/m", "lattice_lengths_A": [5.925, 5.925, 8.382], "face": "(001)", "cells_in_the_ending": 1, "outer_planes_before_relaxing": "Ba₂O, O at 0.3 Å, CaWO₄ at 2.3 Å", "on_the_relaxed_bare_face": "each element's outermost atom lies at a depth of 0.0 Å for O, 0.2 Å for Ba, 2.3 Å for Ca and 2.3 Å for W", "note": "The lattice lengths are the unstrained crystal's, and the bare levels the strained film's.", "hse06_gap_eV": 4.25, "r2scan_rvv10_gap_without_spin_orbit_coupling_eV": 3.27, "spin_orbit_coupling_included": true, "bare_ionisation_energy_eV": 5.07, "bare_electron_affinity_eV": 0.82}, "fit": "1 cell of Ba₂CaWO₆(001) on 1 of Pb₂ZrTiO₆(110), with [010] along [1-11], in 33.3 Å² and 100 atoms; the film is strained by −1.1% and −4.1% in the plane and +1.8% along its normal", "values": {"valence_offset_eV": -1.13, "conduction_offset_eV": 0.01, "work_of_separation_J_per_m2": 2.81, "shortest_distance_across_A": 1.84, "interface_dipole_eV": -1.88, "alignment": "between types I and II, as the two conduction edges are nearly level"}, "standard_errors": {}, "definitions": {"valence_offset_eV": "The film's valence edge less the substrate's.", "conduction_offset_eV": "The film's conduction edge less the substrate's.", "work_of_separation_J_per_m2": "The energy to part the interface into two relaxed slabs, with the film still strained.", "shortest_distance_across_A": "The shortest distance between an atom of the substrate and one of the film.", "interface_dipole_eV": "How far joining raises the film's levels against the substrate's, from where a common vacuum level puts them."}, "search": ["the learned potential PET-MAD, with D3's dispersion, relaxed 32 placings of 4 pairs of endings, and has a work of separation of 2.85 J/m² for this one", "Pb₂ZrTiO₆ ends, before relaxing and in one cell of its face, in ZrTiO₄, Pb₂O₂ at 2.0 Å", "Ba₂CaWO₆ ends, before relaxing and in one cell of its face, in Ba₂O, O at 0.3 Å, CaWO₄ at 2.3 Å", "Pb₂ZrTiO₆'s indices are on its ordered cell's axes, and its (110) is the (100) face of its parent perovskite"], "other_endings": ["in the same DFT with Ba₂CaWO₆ ending in CaWO₄, Ba₂O at 2.0 Å, O at 2.3 Å, which ranks 0.95 J/m² behind: valence offset −0.64 eV, conduction offset +0.49 eV, dipole +0.29 eV and work of separation 1.86 J/m², with a bare ionisation energy of 6.75 eV for Ba₂CaWO₆ and W–O nearest across (its joined cell's furthest atom, of O, moved 0.40 Å)", "in the same DFT with Pb₂ZrTiO₆ ending in Pb₂O₂, ZrTiO₄ at 2.1 Å and Ba₂CaWO₆ ending in CaWO₄, Ba₂O at 2.0 Å, O at 2.3 Å, which ranks 1.28 J/m² behind: valence offset −0.80 eV, conduction offset +0.34 eV, dipole +0.35 eV and work of separation 1.52 J/m², with a bare ionisation energy of 5.60 eV for Pb₂ZrTiO₆, a bare ionisation energy of 6.75 eV for Ba₂CaWO₆ and W–O nearest across (its joined cell's furthest atom, of Pb, moved 0.28 Å)"], "bonding": "shortest distance across 1.84 Å (O–Ti, the film's atom first); contacts within 1.17 times their covalent radii and 0.7 Å of both atoms' shortest: O–Ti 3.0 per nm² at 1.84 Å, O–Zr 3.0 per nm² at 2.23 Å, Ba–O 24.0 per nm² at 2.77–3.03 Å", "structure": {"cell_A": [[5.772, 0.0, 0.0], [-0.177, 5.769, 0.0], [0.0, 0.0, 53.76]], "symbols": "O Pb Pb O Zr Ti O O O O O Pb Pb O Zr Ti O O O O O Pb Pb O Zr Ti O O O O O Pb Pb O Zr Ti O O O O O Pb Pb O Zr Ti O O O O Ca W O O O O O Ba Ba O Ca W O O O O O Ba Ba O Ca W O O O O O Ba Ba O Ca W O O O O O Ba Ba O Ca W O O O O O Ba Ba O", "substrate_atoms": 50, "positions_from_the_learned_potential_A": [[4.8, 1.56, 6.99], [4.09, 3.87, 7.09], [1.29, 1.43, 7.01], [1.72, 3.7, 7.12], [4.5, 1.13, 8.98], [1.47, 4.09, 8.94], [3.43, 2.86, 9.04], [-0.03, 5.16, 8.88], [2.82, 5.53, 8.9], [0.63, 2.26, 9.08], [1.74, 3.92, 10.95], [1.43, 1.33, 11.1], [4.18, 4.1, 11.04], [4.72, 1.11, 11.07], [1.51, 4.14, 13.03], [4.49, 1.24, 13.03], [0.11, 5.5, 13.03], [3.18, 2.52, 13.03], [0.28, 2.45, 13.03], [3.16, 5.42, 13.03], [4.69, 1.05, 14.98], [4.25, 4.28, 15.04], [1.45, 1.39, 15.04], [1.72, 3.93, 15.09], [4.48, 1.25, 17.05], [1.52, 4.12, 17.05], [3.08, 2.61, 17.05], [0.2, 5.4, 17.05], [3.07, 5.33, 17.05], [0.36, 2.53, 17.05], [1.72, 3.93, 19.0], [1.45, 1.39, 19.05], [4.25, 4.28, 19.05], [4.69, 1.05, 19.11], [1.5, 4.14, 21.07], [4.5, 1.24, 21.06], [0.08, 5.47, 21.05], [3.2, 2.52, 21.05], [0.3, 2.43, 21.05], [3.15, 5.42, 21.05], [4.66, 1.06, 23.01], [4.21, 4.26, 23.06], [1.5, 1.46, 23.1], [1.77, 3.89, 23.11], [4.54, 1.2, 25.05], [1.53, 4.12, 25.16], [3.08, 2.55, 25.14], [0.22, 5.45, 25.12], [3.08, 5.34, 25.07], [0.3, 2.59, 25.06], [1.61, 4.03, 46.52], [4.59, 1.15, 46.15], [-0.01, 5.57, 46.02], [3.24, 2.5, 46.03], [0.03, 2.36, 46.77], [3.19, 5.7, 46.75], [4.59, 1.16, 44.29], [4.5, 4.03, 44.19], [1.7, 1.15, 44.21], [1.61, 4.03, 44.02], [4.58, 1.15, 42.0], [1.61, 4.03, 42.08], [2.76, 2.5, 42.03], [0.46, 5.57, 42.03], [3.14, 5.15, 42.09], [0.09, 2.92, 42.08], [1.61, 4.03, 40.11], [1.7, 1.15, 39.91], [4.5, 4.03, 39.93], [4.59, 1.15, 39.73], [1.61, 4.03, 37.79], [4.58, 1.15, 37.79], [-0.15, 5.44, 37.78], [3.36, 2.62, 37.79], [0.28, 2.33, 37.79], [2.94, 5.74, 37.79], [4.58, 1.15, 35.85], [4.49, 4.03, 35.64], [1.7, 1.15, 35.66], [1.61, 4.03, 35.46], [4.58, 1.15, 33.52], [1.61, 4.03, 33.52], [2.83, 2.56, 33.52], [0.39, 5.51, 33.52], [3.07, 5.22, 33.52], [0.15, 2.85, 33.53], [1.61, 4.03, 31.58], [1.7, 1.16, 31.39], [4.49, 4.04, 31.42], [4.58, 1.15, 31.2], [1.6, 4.04, 29.26], [4.58, 1.15, 29.28], [5.57, 5.41, 29.28], [3.41, 2.66, 29.27], [0.31, 2.28, 29.25], [3.09, 0.02, 29.24], [4.6, 1.14, 27.25], [4.47, 4.05, 27.13], [1.69, 1.19, 27.14], [1.62, 4.03, 26.99]], "relaxed_positions_A": [[4.8, 1.56, 6.99], [4.09, 3.87, 7.09], [1.29, 1.43, 7.01], [1.72, 3.7, 7.12], [4.5, 1.13, 8.98], [1.47, 4.09, 8.94], [3.43, 2.86, 9.04], [-0.03, 5.16, 8.88], [2.82, 5.53, 8.9], [0.63, 2.26, 9.08], [1.74, 3.92, 10.95], [1.43, 1.33, 11.1], [4.18, 4.1, 11.04], [4.72, 1.11, 11.07], [1.51, 4.14, 13.03], [4.49, 1.24, 13.03], [0.11, 5.5, 13.03], [3.18, 2.52, 13.03], [0.28, 2.45, 13.03], [3.16, 5.42, 13.03], [4.69, 1.05, 14.98], [4.25, 4.28, 15.04], [1.45, 1.39, 15.04], [1.72, 3.93, 15.09], [4.48, 1.25, 17.05], [1.52, 4.12, 17.05], [3.08, 2.61, 17.05], [0.2, 5.4, 17.05], [3.07, 5.33, 17.05], [0.36, 2.53, 17.05], [1.72, 3.93, 19.0], [1.45, 1.39, 19.05], [4.25, 4.28, 19.05], [4.69, 1.05, 19.11], [1.5, 4.15, 21.07], [4.5, 1.24, 21.05], [0.09, 5.48, 21.07], [3.2, 2.51, 21.06], [0.29, 2.43, 21.06], [3.15, 5.42, 21.06], [4.66, 1.06, 23.01], [4.21, 4.25, 23.05], [1.5, 1.45, 23.07], [1.77, 3.88, 23.12], [4.54, 1.19, 25.04], [1.54, 4.11, 25.16], [3.09, 2.55, 25.16], [0.22, 5.44, 25.13], [3.07, 5.34, 25.08], [0.3, 2.58, 25.07], [1.61, 4.03, 46.54], [4.59, 1.15, 46.17], [-0.01, 5.57, 46.04], [3.24, 2.49, 46.04], [0.03, 2.36, 46.79], [3.19, 5.7, 46.76], [4.59, 1.15, 44.3], [4.5, 4.03, 44.2], [1.7, 1.15, 44.22], [1.61, 4.03, 44.03], [4.58, 1.15, 42.01], [1.61, 4.03, 42.09], [2.76, 2.5, 42.04], [0.46, 5.56, 42.05], [3.14, 5.14, 42.1], [0.09, 2.92, 42.09], [1.61, 4.03, 40.13], [1.7, 1.15, 39.92], [4.5, 4.03, 39.94], [4.59, 1.15, 39.74], [1.61, 4.03, 37.8], [4.58, 1.15, 37.8], [-0.15, 5.44, 37.8], [3.36, 2.62, 37.8], [0.28, 2.33, 37.81], [2.94, 5.74, 37.81], [4.58, 1.15, 35.86], [4.49, 4.03, 35.66], [1.7, 1.15, 35.68], [1.61, 4.03, 35.48], [4.58, 1.15, 33.53], [1.61, 4.03, 33.53], [2.83, 2.56, 33.53], [0.39, 5.51, 33.54], [3.07, 5.21, 33.54], [0.15, 2.85, 33.54], [1.61, 4.03, 31.59], [1.7, 1.15, 31.39], [4.49, 4.03, 31.42], [4.58, 1.15, 31.21], [1.61, 4.04, 29.26], [4.58, 1.15, 29.28], [5.56, 5.39, 29.29], [3.43, 2.67, 29.28], [0.33, 2.26, 29.27], [3.07, 0.03, 29.26], [4.6, 1.14, 27.28], [4.47, 4.04, 27.11], [1.69, 1.18, 27.12], [1.62, 4.02, 27.0]], "largest_force_eV_per_A": 0.045}, "notes_on_the_results": {"warnings": ["The slab of Ba₂CaWO₆ carries a field, by which its levels are put 0.15 eV lower at the interface than in its middle. The values are less sure for that.", "In the slab of Ba₂CaWO₆, the elements' potentials have shifted from the bulk's by amounts that differ by 0.37 eV, and their mean places its edges.", "The comparison with measurements had no search of the whole zone, and took every spin–orbit shift from r²SCAN, so it doesn't test how the edges of Pb₂ZrTiO₆ are found here."]}, "run_times": ["structure search with the learned potential PET-MAD and D3 (100 atoms): 233 s on 16 vCPUs (Intel Xeon).", "r²SCAN+rVV10 potentials and edges of a bulk crystal in our DFT code, 2 runs (10 atoms): 7 to 16 s each on 16 vCPUs (AMD EPYC, Intel Xeon).", "HSE06 band edges of a bulk crystal in our DFT code, 2 runs (10 atoms): 11 to 39 s each on 16 vCPUs (AMD EPYC, Intel Xeon).", "r²SCAN+rVV10 relaxation of a slab in our DFT code, 7 runs (50 to 100 atoms): 39 to 586 s each on 16 vCPUs (AMD EPYC, Intel Xeon).", "r²SCAN+rVV10 single point of a slab in our DFT code, 7 runs (50 to 100 atoms): 16 to 127 s each on 16 vCPUs (AMD EPYC).", "HSE06 band edges of Pb₂ZrTiO₆, at listed points and over the zone, in our DFT code (10 atoms): 21 s on 16 vCPUs (AMD EPYC).", "HSE06 band edges of Pb₂ZrTiO₆ over the zone, without and with spin–orbit coupling, each started from r²SCAN, in our DFT code (10 atoms): 351 s on 16 vCPUs (Intel Xeon).", "HSE06 band edges of Ba₂CaWO₆, at listed points and over the zone, in our DFT code (10 atoms): 17 s on 16 vCPUs (AMD EPYC)."]}